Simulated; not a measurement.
{"reaction": "HfCp2Cl2 + Si(NH2)4 → Hf(NH2)CpCl2 + Si(NH2)3(cyclo[CHCHCHCHCH])", "site": "Si(NH2)4 stands for an amino group. The surface is silicon nitride.", "what": "Exchange. It breaks Hf–C and Si–N, and makes Hf–N and Si–C.", "abbreviations": {"Cp": "cyclopentadienyl, C5H5"}, "about": "In area-selective deposition, unwanted growth often starts at a few sites or flaws of the surface that should stay bare. This is one first reaction at such a site, of a precursor, a fragment of one, an inhibitor, a co-reactant or a by-product. The second reactant is a small molecule that stands for one site of a surface, and its other groups only cap the bonds that would go on into the solid. It's free in the gas, so it lacks the solid's stiffness, crowding and neighbouring sites, and a cap that bends round and binds can set a value or a trend. Each molecule is taken as a monomer, though some dimerise, as many of Al's do. The entropies and rates are those of two free molecules, so they don't give a chance of sticking to a surface. The reaction was listed by rule, so the same pair may react faster in another way, and its molecules may never have been made. A complex may be held by a cap, and needn't be the lowest. Formulas show which atoms were joined at the start, and no multiple bonds.", "method": {"program": "PySCF 2.15.1, in Gaussian basis sets with density fitting. Elements beyond Kr have scalar-relativistic core potentials, and lighter ones no relativity.", "search": "The learned potential OrbMol-v2 searched each molecule's shapes, conformers and spins. It sought the path from random guesses with the bonds half made, and by drawing the free molecules together, and followed each saddle down on both sides. Isomers of one complex are taken to interconvert freely.", "structures": "The lowest few forms of each molecule and the lowest path's saddles were relaxed in ωB97X-D3(BJ), in def2-TZVP with def2-SVP on C and H. So were that path's intermediates, and the reactants' complex and the deepest one where the potential binds them by over 34 kJ/mol, in one whole spin. That functional also gave the harmonic vibrations (by finite differences), the dipoles, the Mayer bond orders and the Hirshfeld charges, whose free atoms are spherical, spin-restricted Hartree–Fock ones.", "energies": "Single points on those structures in def2-TZVPD, with no counterpoise correction. ωB97M-V is the main method, and each molecule has the spin that is lowest in it. Open shells are unrestricted, and so is a singlet saddle, pair's complex or molecule with a partly filled d shell, where ωB97X-D3(BJ) finds that lower. Those states were tested for stability only in that functional, from which the others start. The d⁰ molecules of Cr, Ru and Os were tested too, unless a doubt says otherwise, but are taken as open shells only where all four functionals prefer that by 8 kJ/mol or more, since exact exchange favours it. Other singlet molecules are restricted and untested. r²SCAN has no exact exchange, and usually puts barriers too low. Spin–orbit coupling is left out, but for the levels of free O, OH and halogen atoms, which are from separate first-order PBE0 runs in our DFT code.", "thermal_terms": "Ideal gases at 1 bar, of rigid rotors with unscaled harmonic vibrations, each in one conformer. The entropy of modes under about 100 cm⁻¹ is damped by Grimme's formula. All the methods share these terms.", "rates": "Transition-state theory from the free reactants over each saddle, with Eckart's tunnelling. That is in series with their meeting, as hard spheres 5 Å across, and with the products' parting, by detailed balance with such a meeting (or for a single product, with its falling apart at kT/h). They're forward rates, in the limit of high pressure, with any complex in a steady state. An error of 10 kJ/mol changes one eightfold at 300 °C. The shared entropies' error can be tenfold too, and isn't in the spread."}, "known_errors": ["Against measurements on small molecules, ωB97M-V missed three of our five marks. Its reaction enthalpies are off by 7 kJ/mol on average (8%) in 27 cases with no transition metal, which passed, and by 20 (24%) in 14 with one, which missed. Its 16 rates of abstraction are off threefold on average, which passed. Its 12 other rates are off twentyfold, and their changes between like cases by 106%, which missed. The worst are its only two of transition metals: Ti(NMe2)4 with NH3 is ten million times too slow, for no known reason, and Fe(CO)4 with H2, which changes spin, 20,000 times too fast. Its 20 activation energies are off by 7 kJ/mol (42%), which missed. In that order CCSD(T), which lacks that Ti case, is off by 6%, 16%, elevenfold, eightfold and 21%. Four more cases have no calculated rate. Nearly all the rates are of silanes and germanes, and none is of Mo, W, Ru, Rh or Ir, nor of an exchange between centres, a silylation, an addition to an oxo or a transfer of O.", "In 47 random cases with a rate, most of them small, a separate search from other random starts gave one over ten times higher in 1 (2%), by 300,000 times, and over ten times lower in 2.", "DFT refines only the potential's lowest saddle for a stage, unless that fails. ", "No site's model was checked against a measurement on a surface. So a small difference between two sites may be chance."], "molecules": {"HfCp2Cl2": {"spin": "singlet", "reacting_bonds": ["Hf–C 2.48 Å, order 0.39; summed over that group's 5 donor atoms, 1.80"], "charges_e": ["Hf +0.51"], "dipole_D": 4.73, "symmetry_number": 2}, "Si(NH2)4": {"spin": "singlet", "reacting_bonds": ["Si–N 1.72 Å, order 1.18"], "charges_e": ["Si +0.46"], "dipole_D": 0.01, "symmetry_number": 4}, "Hf(NH2)CpCl2": {"spin": "singlet", "reacting_bonds": ["Hf–N 2.02 Å, order 1.19"], "charges_e": ["Hf +0.59"], "dipole_D": 4.13, "symmetry_number": 1}, "Si(NH2)3(cyclo[CHCHCHCHCH])": {"spin": "singlet", "reacting_bonds": ["Si–C 1.91 Å, order 0.92"], "charges_e": ["Si +0.45"], "dipole_D": 1.3, "symmetry_number": 1}}, "reaction_enthalpy_at_298_K_kJ_mol": {"ωB97M-V": 120.6, "PW6B95-D3(BJ)": 130.4, "PBE0-D3(BJ)": 113.5, "r²SCAN-D4": 107.1, "range": "23.3 kJ/mol, 20% of their mean size", "signs": "agree"}, "of_which_zero_point_kJ_mol": -10.7, "reaction_entropy_at_298_K_J_mol_K": 54.3, "ωB97M-V_reaction_free_energy_at_1_bar_kJ_mol": {"100 °C": 100.8, "200 °C": 95.9, "300 °C": 91.1, "400 °C": 86.3}, "paths": [{"whole_spin": "singlet", "tries": 248, "path": "The lowest found. A lower one may exist.", "stages": [{"imaginary_mode_cm-1": "142i", "enthalpy_over_the_free_reactants_at_298_K_kJ_mol": {"ωB97M-V": 110.6, "PW6B95-D3(BJ)": 105.1, "PBE0-D3(BJ)": 102.7, "r²SCAN-D4": 107.1, "range": "7.9 kJ/mol, 7% of their mean size", "signs": "agree"}, "of_which_zero_point_kJ_mol": 8.4, "entropy_at_298_K_J_mol_K": -209.8, "parting": ["Hf–C 2.69 Å, order 0.34", "Si–N 1.79 Å, order 0.96"], "forming": ["Hf–N 2.32 Å, order 0.56", "Si–C 2.43 Å, order 0.37"], "other_bonds_between_the_two": ["Hf–Si 2.95 Å, order 0.15", "Hf–N 2.32 Å, order 0.56"], "charge_on_the_first_reactants_atoms_e": -0.2, "structure_Å": "Hf 0.00 0.00 0.00; C -0.19 -2.11 -1.35; H -1.19 -2.47 -1.58; C 0.55 -2.42 -0.18; H 0.21 -3.07 0.63; C 1.78 -1.72 -0.23; H 2.55 -1.70 0.54; C 1.79 -0.97 -1.44; H 2.58 -0.29 -1.77; C 0.58 -1.22 -2.12; H 0.27 -0.76 -3.06; C -1.48 1.94 2.89; H -2.03 1.05 3.22; C -1.52 3.16 3.48; H -2.06 3.42 4.40; C -0.74 4.09 2.68; H -0.59 5.15 2.90; C -0.23 3.41 1.61; H 0.34 3.86 0.79; C -0.61 1.99 1.70; H -1.22 1.74 0.81; Cl -2.31 -0.59 0.41; Cl -0.31 1.77 -1.63; N 2.88 -0.11 2.69; H 2.89 -0.67 3.54; H 3.77 0.37 2.65; Si 1.43 0.88 2.42; N 0.33 -0.52 2.24; H 0.74 -1.42 2.46; H -0.57 -0.43 2.68; N 1.48 1.97 3.70; H 2.22 1.91 4.39; H 0.79 2.68 3.87; N 1.83 1.25 0.71; H 1.65 2.19 0.41; H 2.75 0.95 0.41"}], "lowest_complexes_found": [{"what": "the reactants' complex", "enthalpy_over_the_free_reactants_at_298_K_kJ_mol": {"ωB97M-V": -31.9, "PW6B95-D3(BJ)": -35.5, "PBE0-D3(BJ)": -29.0, "r²SCAN-D4": -21.2, "range": "14.3 kJ/mol, 49% of their mean size", "signs": "agree"}, "entropy_at_298_K_J_mol_K": -183.1, "parting": ["Hf–C 2.48 Å, order 0.42; summed over that group's 5 donor atoms, 1.90", "Si–N 1.80 Å, order 0.92"], "forming": ["Hf–N 2.38 Å, order 0.51", "Si–C 3.66 Å, order 0.00"], "charge_on_the_first_reactants_atoms_e": -0.12}]}], "rates": {"°C": [100, 200, 300, 400], "log10_rate_constant_cm3_per_molecule_and_s": {"ωB97M-V": [-32.9, -29.6, -27.4, -25.8], "PW6B95-D3(BJ)": [-32.2, -29.0, -26.9, -25.4], "PBE0-D3(BJ)": [-31.8, -28.7, -26.7, -25.2], "r²SCAN-D4": [-32.5, -29.2, -27.1, -25.6], "range": [1.1, 0.9, 0.7, 0.6]}, "ωB97M-V_log10_chance_per_collision": [-23.4, -20.1, -17.9, -16.4], "ωB97M-V_limited_at_300_°C_by": "a saddle", "ωB97M-V_tunnelling_factor_at_the_highest_saddle": [1.0, 1.0, 1.0, 1.0]}, "doubts": ["Some of these results are doubtful; see the notes after them."], "notes_on_the_results": {"doubts": ["The highest saddle is also held by another of the model's groups (Hf–N 2.32 Å, order 0.56). Unless that is a neighbouring group of the site itself, a surface may not offer it, so the saddle may lie too low."]}, "run_times": ["search over shapes, conformers and spins, with the learned potential OrbMol-v2, 4 runs (13 to 23 atoms): 44 to 182 s each on 4 vCPUs (AMD EPYC).", "ωB97X-D3(BJ) relaxations and vibrations, and single points in four functionals, in PySCF (23 atoms): 2,091 s on 16 vCPUs (AMD EPYC).", "ωB97X-D3(BJ) relaxations and vibrations, and single points in four functionals, in PySCF, 3 runs (13 to 20 atoms): 249 to 2,039 s each on 8 vCPUs (AMD EPYC, Intel Xeon).", "search for a reaction's path, with the learned potential OrbMol-v2, 2 runs (36 atoms): 3,003 to 3,102 s each on 16 vCPUs (AMD EPYC).", "ωB97X-D3(BJ) saddle search and vibrations, and single points in four functionals, in PySCF (36 atoms): 14,452 s on 32 vCPUs (AMD EPYC).", "ωB97X-D3(BJ) relaxation of a complex, its vibrations, and single points in four functionals, in PySCF (36 atoms): 7,303 s on 32 vCPUs (AMD EPYC)."]}